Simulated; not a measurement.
{"formula": "Bi6AtO12", "space_group": "R-3", "property": "effective masses", "method": {"name": "r²SCAN+rVV10 without spin–orbit coupling or phonons, as the bare bands' conductivity masses, averaged over each edge's carriers at 300 K", "program": "The DFT code and BoltzTraP2 26.3.1"}, "notes": ["A carrier's mass is the harmonic mean over directions.", "The distance to the next band is the least at one k-point, among the states within 0.1 eV of the edge.", "A density-of-states mass is that of one band with both spins which would hold as many carriers.", "The moments are held in their order, which a real crystal may have lost at 300 K. Another order, even of nearly the same energy, can halve or double a heavy mass.", "Coordinates of k are in the reciprocal axes of the conventional cell.", "The remaining notes are on the crystal's structure and ground state.", "Nearly all the compounds of At from which the hull is built are copies of like elements' compounds, so a missing competing phase is likelier than usual.", "Spin–orbit coupling, left out unless a result names it, is strong in At. In our r²SCAN tests it raised four astatides' formation energies by 0.2 eV per At atom, lowered KAtF₄'s by as much, and narrowed the astatides' gaps by up to 0.9 eV.", "r²SCAN+rVV10 can choose the wrong magnetic order, or give one to a crystal that really has none."], "caution": "Some of these results are doubtful; see the notes after them.", "values": {"electron_mass_mₑ": 5.4, "electron_masses_by_direction_mₑ": {"in the ab plane": 7.8, "along c": 3.3}, "electron_density_of_states_mass_mₑ": 3.9, "effective_density_of_conduction_states_at_300_K_per_cm3": 1.9e+20, "conduction_bottom_at": "near k = (0, 0, 0.91)", "distance_to_the_next_conduction_band_of_its_spin_eV": 2.45, "distance_to_the_conduction_bottom_of_the_other_spin_eV": 2.51, "hole_mass_mₑ": 4.3, "hole_masses_by_direction_mₑ": {"in the ab plane": 11, "along c": 1.9}, "hole_density_of_states_mass_mₑ": 5.2, "effective_density_of_valence_states_at_300_K_per_cm3": 3e+20, "valence_top_at": "zone-boundary point k = (0.5, 0, 0.5)", "distance_to_the_next_valence_band_of_its_spin_eV": 0.35, "distance_to_the_valence_top_of_the_other_spin_eV": 0.3}, "structure": {"cell": {"a": 10.498, "c": 9.5}, "sites": [["Bi", "18f", 0.0442, 0.2385, 0.6524], ["At", "3a", 0, 0, 0], ["O", "18f", 0.0372, 0.2002, 0.3895], ["O", "18f", 0.0407, 0.1829, 0.8787]], "relaxed_in": "r²SCAN+rVV10", "starting_structure": "a guess, made by putting other elements into another crystal's structure, with its cell estimated from like compounds, by learned potentials and a fit to DFT's volumes"}, "ground_state": {"method": "r²SCAN+rVV10", "program": "dft", "energy_above_hull_meV_per_atom": 42, "magnetic_order": "ferromagnetic", "kind_of_order_is_decided_in_this_method": false}, "notes_on_the_results": {"notes": ["HSE06 puts the conduction bottom at zone-boundary point k = (0, 1, 0.5), so the electrons' masses may differ from these.", "The gap of these bands, 0.29 eV, is well under HSE06's, 0.90, so their edges may be other states than the real ones, or have other shapes.", "The remaining notes are on the crystal's structure and ground state.", "The magnetic order is undecided, since a rougher run with opposed spins, which are slight within the atomic spheres, ended near or below parallel spins and wasn't followed up.", "In r²SCAN+rVV10, a gap as narrow as this crystal's is often half the real one, or less."], "on_the_method": {"known_error": "We have no test on magnets or on bands as narrow as its electrons' and holes', whose masses depend strongly on the functional, and whose real carriers often hop as small polarons."}}, "run_times": {"this_property": ["r²SCAN+rVV10 single point with band energies, 6 runs (19 atoms, 144 k-points, spin-polarised): from 41 s (bands at 1 k-point) to 2.8 min (bands at 248 k-points) on 16 vCPUs (Intel Xeon), summing to 9.9 min.", "BoltzTraP2, band interpolation and Boltzmann transport (19 atoms, 6 bands, 489 irreducible k-points): 9 s on 4 vCPUs (AMD EPYC).", "Together these used 2.6 vCPU-hours."]}}